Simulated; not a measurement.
{"formula": "Y2Ir4InSn3", "space_group": "P-4m2", "property": "plasma frequency and Fermi velocity", "method": {"name": "r²SCAN", "program": "The DFT code and BoltzTraP2 26.3.1", "known_error": "In our tests on 28 metals, its plasma frequencies missed the measured ones by 13% in the median and were mostly too high, most of all in the magnets Fe and FeSn, at 1.7 and 2.6 times the measured."}, "notes": ["BoltzTraP2 interpolated the bands from 252 irreducible k-points. The sums over the Fermi surface are at 300 K, without spin–orbit coupling. The plasma frequency is Drude's, unscreened. All electrons are taken to have one mean free path λ, which isn't calculated. Correlations that make electrons heavier are left out."], "values": {"plasma_frequency_eV": 3.73, "rms_fermi_velocity_1e5_m_per_s": 4.18, "resistivity_times_mean_free_path_1e-16_ohm_m2": 16.5, "lowest_plasma_frequency_eV": 2.94, "highest_plasma_frequency_eV": 4.07, "resistivity_times_mean_free_path_along_best_axis_1e-16_ohm_m2": 14.5, "resistivity_times_mean_free_path_along_worst_axis_1e-16_ohm_m2": 22.7}, "structure": {"cell": {"a": 4.321, "c": 11.21}, "sites": [["Y", "2g", 0, 0.5, 0.2429], ["Ir", "1a", 0, 0, 0], ["Ir", "1b", 0.5, 0.5, 0], ["Ir", "2g", 0, 0.5, 0.6417], ["In", "1c", 0.5, 0.5, 0.5], ["Sn", "1d", 0, 0, 0.5], ["Sn", "2g", 0, 0.5, 0.8693]], "relaxed_in": "r²SCAN", "starting_structure": "a guess, made by putting other elements into a known structure and scaling its cell"}, "ground_state": {"method": "r²SCAN", "program": "dft", "energy_above_hull_meV_per_atom": 116, "magnetic_order": "none"}, "notes_on_the_results": {"notes": ["The plasma frequency is 4.07 eV in the ab plane and 2.94 along c, with a root mean square of 3.73. On their own k-mesh, these sums have 0.64 states per eV and atom at the Fermi level.", "The resistivity times λ is 14.5 × 10⁻¹⁶ Ω m² in the ab plane and 22.7 along c, with a harmonic mean of 16.5."]}, "run_times": {"this_property": ["r²SCAN single point with band energies (10 atoms, 256 k-points, bands at 50 k-points): 17 s on 4 vCPUs (AMD EPYC).", "r²SCAN single point with band energies, 4 runs (10 atoms, 256 k-points): from 13 s (bands at 105 k-points) to 36 s (bands at 320 k-points) on 16 vCPUs (AMD EPYC), summing to 94 s.", "BoltzTraP2, band interpolation and Boltzmann transport, 3 runs (10 atoms): from 5 s (7 bands, 50 irreducible k-points) to 6 s (8 bands, 252 irreducible k-points) on 4 vCPUs (AMD EPYC), summing to 16 s.", "Together these used 27 vCPU-minutes."]}}